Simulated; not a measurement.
{"material": "Pmc2₁ AlInN₂(100) [wurtzite (11-20)] on P6₃/mmc WSe₂(0001)", "family": "junctions of semiconductors and insulators", "design": {"substrate": "WSe2", "film": "AlInN2", "fit": 1}, "method": "One abrupt interface between two stoichiometric slabs in vacuum, at 0 K, with the film strained to the substrate. Indices are on the axes of each space group's standard setting. Each crystal was relaxed beforehand in r²SCAN+rVV10 in VASP. The learned potential PET-MAD ranked its faces and endings, and with D3 chose the arrangement, and but for magnetic metals and some other magnets set the film's thinning and inner displacements and each slab's far face, which DFT holds as they are. r²SCAN+rVV10 in our DFT code (PAW, 480 eV, dipole correction) relaxed up to 6 Å on each side of the interface, and the same atoms of each slab alone, for up to three pairs of endings. The values are those of the pair with the highest work of separation less the cost of its two cuts, which is the potential's less what the bare slabs gain in DFT. Band edges are those of the unstrained bulk crystals in HSE06, plus any spin–orbit shift from r²SCAN in VASP, lined up by the atoms' potentials in each slab's middle, and followed to the interface along any field there.", "check_against_measurements": {"summary": "The valence offsets were compared with published measurements on 103 pairs, whatever face was measured, and the conduction offsets on 40, many of them derived from measured gaps. They were 0.91 and 0.93 eV off (root mean square). Half of the valence offsets were within 0.38 eV, but 19 missed by over 1 eV, and the worst by 3.9 eV. Sorted afterwards, those with a face that is said to be made neutral by a partly filled plane, or with a warning of a field, did no better than predicting no change, and those with a gap of over 6 eV were about 1.2 eV off. The work and the dipole are unchecked. About a fifth of the library was added after this comparison: most of its magnets, ordered alloys and semimetals, every crystal of over 24 atoms, and those with Pr, Nd or a noble gas.", "properties": {"valence offset": {"bar": "missed, with a mean error in a change of 0.92 eV, against a bar of 0.35 and 1.76 for predicting no change", "least_change_taken_as_resolved": "0.95 eV"}, "conduction offset": {"bar": "missed, with a mean error in a change of 0.70 eV, against a bar of 0.35 and 1.42 for predicting no change", "least_change_taken_as_resolved": "0.95 eV"}}}, "warnings": ["Under this face, AlInN₂'s ordered cell has planes with unlike shares of In and Al, where a random alloy's are alike. So its bare levels and the values belong to this ordering and ending, and needn't be the alloy's.", "AlInN₂ is a small ordered cell, which stands for a crystal whose mixed atoms are usually disordered. Its gap and band edges may differ from a random one's by a few tenths of an eV.", "Nothing tests how far the two crystals would react in time, or whether this interface could be grown. Other faces, endings or oxygen contents can give very different values."], "substrate": {"formula": "WSe2", "space_group": "P6_3/mmc", "lattice_lengths_A": [3.299, 3.299, 13.083], "face": "(0001)", "cells_in_the_ending": 1, "outer_planes_before_relaxing": "Se, W at 1.7 Å", "on_the_relaxed_bare_face": "each element's outermost atom lies at a depth of 0.0 Å for Se and 1.7 Å for W", "hse06_gap_eV": 1.42, "r2scan_rvv10_gap_without_spin_orbit_coupling_eV": 1.12, "spin_orbit_coupling_included": true, "bare_ionisation_energy_eV": 5.12, "bare_electron_affinity_eV": 3.7}, "film": {"formula": "AlInN2", "space_group": "Pmc2_1", "lattice_lengths_A": [3.288, 5.762, 5.368], "face": "(100)", "cells_in_the_ending": 1, "outer_planes_before_relaxing": "In₂N₂, Al₂N₂ at 1.6 Å", "on_the_relaxed_bare_face": "each element's outermost atom lies at a depth of 0.0 Å for N, 0.0 Å for In and 1.5 Å for Al", "note": "The lattice lengths are the unstrained crystal's, and the bare levels the strained film's.", "hse06_gap_eV": 2.51, "r2scan_rvv10_gap_without_spin_orbit_coupling_eV": 1.75, "spin_orbit_coupling_included": true, "bare_ionisation_energy_eV": 5.81, "bare_electron_affinity_eV": 3.29}, "fit": "3 cells of AlInN₂(100) on 10 of WSe₂(0001), with [010] along [1-100], in 94.3 Å² and 264 atoms; the film is strained by +2.4% and −0.8% in the plane and −0.2% along its normal", "values": {"valence_offset_eV": -0.43, "conduction_offset_eV": 0.67, "work_of_separation_J_per_m2": 0.44, "shortest_distance_across_A": 3.05, "interface_dipole_eV": 0.26, "alignment": "straddling (type I), with the lower conduction edge in WSe₂ and the higher valence edge in WSe₂"}, "standard_errors": {}, "definitions": {"valence_offset_eV": "The film's valence edge less the substrate's.", "conduction_offset_eV": "The film's conduction edge less the substrate's.", "work_of_separation_J_per_m2": "The energy to part the interface into two relaxed slabs, with the film still strained.", "shortest_distance_across_A": "The shortest distance between an atom of the substrate and one of the film.", "interface_dipole_eV": "How far joining raises the film's levels against the substrate's, from where a common vacuum level puts them."}, "search": ["the learned potential PET-MAD, with D3's dispersion, relaxed 32 placings of 2 pairs of endings, and has a work of separation of 0.53 J/m² for this one", "WSe₂ ends, before relaxing and in one cell of its face, in Se, W at 1.7 Å", "AlInN₂ ends, before relaxing and in one cell of its face, in In₂N₂, Al₂N₂ at 1.6 Å", "AlInN₂'s indices are on its ordered cell's axes, and its (100) is the (11-20) face of its parent wurtzite"], "other_endings": ["in the same DFT with AlInN₂ ending in Al₂N₂, In₂N₂ at 1.6 Å, which ranks 0.09 J/m² behind: valence offset −1.32 eV, conduction offset −0.22 eV, dipole +0.34 eV and work of separation 0.36 J/m², with a bare ionisation energy of 6.77 eV for AlInN₂ and N–Se nearest across (its joined cell's furthest atom, of Al, moved 0.35 Å)"], "bonding": "shortest distance across 3.05 Å (In–Se, the film's atom first); contacts within 1.17 times their covalent radii and 0.7 Å of both atoms' shortest: In–Se 1.1 per nm² at 3.05 Å", "structure": {"cell_A": [[0.0, 5.715, 0.0], [-16.497, 0.0, 0.0], [0.0, 0.0, 57.6]], "symbols": "Se W Se Se W Se Se W Se Se W Se Se W Se Se W Se Se W Se Se W Se Se W Se Se W Se Se W Se Se W Se Se W Se Se W Se Se W Se Se W Se Se W Se Se W Se Se W Se Se W Se Se W Se Se W Se Se W Se Se W Se Se W Se Se W Se Se W Se Se W Se Se W Se Se W Se Se W Se Se W Se Se W Se Se W Se Se W Se Se W Se Se W Se Se W Se Se W Se Se W Se Al Al N N In In N N Al Al N N In In N N Al Al N N In In N N Al Al N N In In N N Al Al N N In In N N Al Al N N In In N N Al Al N N In In N N Al Al N N In In N N Al Al N N In In N N Al Al N N In In N N Al Al N N In In N N Al Al N N In In N N Al Al N N In In N N Al Al N N In In N N Al Al N N In In N N Al Al N N In In N N Al Al N N In In N N Al Al N N In In N N", "substrate_atoms": 120, "positions_from_the_learned_potential_A": [[-11.54, 0.95, 6.74], [-13.19, 1.9, 8.41], [-11.54, 0.95, 10.07], [-13.2, 1.9, 13.38], [-11.55, 0.95, 15.05], [-13.2, 1.9, 16.72], [-11.55, 0.95, 19.93], [-13.2, 1.9, 21.59], [-11.55, 0.95, 23.26], [-13.21, 1.92, 26.58], [-11.55, 0.96, 28.23], [-13.2, 1.92, 29.89], [-13.19, 3.8, 6.74], [-14.84, 4.76, 8.41], [-13.19, 3.8, 10.07], [-14.85, 4.76, 13.38], [-13.2, 3.81, 15.05], [-14.85, 4.76, 16.72], [-13.2, 3.81, 19.93], [-14.85, 4.76, 21.59], [-13.2, 3.81, 23.26], [-14.84, 4.78, 26.57], [-13.2, 3.83, 28.25], [-14.87, 4.77, 29.91], [-8.24, 0.95, 6.74], [-9.89, 1.9, 8.41], [-8.24, 0.95, 10.07], [-9.9, 1.9, 13.38], [-8.25, 0.95, 15.05], [-9.9, 1.9, 16.72], [-8.25, 0.95, 19.93], [-9.9, 1.9, 21.59], [-8.25, 0.95, 23.26], [-9.9, 1.91, 26.55], [-8.25, 0.96, 28.22], [-9.9, 1.93, 29.86], [-9.89, 3.8, 6.74], [-11.54, 4.76, 8.41], [-9.89, 3.8, 10.07], [-11.55, 4.76, 13.38], [-9.9, 3.81, 15.05], [-11.55, 4.76, 16.72], [-9.9, 3.81, 19.93], [-11.55, 4.76, 21.59], [-9.9, 3.81, 23.26], [-11.56, 4.77, 26.56], [-9.9, 3.82, 28.2], [-11.52, 4.77, 29.88], [-4.94, 0.95, 6.74], [-6.59, 1.9, 8.41], [-4.95, 0.95, 10.07], [-6.6, 1.9, 13.38], [-4.95, 0.95, 15.05], [-6.6, 1.9, 16.72], [-4.95, 0.95, 19.93], [-6.6, 1.9, 21.59], [-4.95, 0.95, 23.26], [-6.59, 1.92, 26.58], [-4.96, 0.96, 28.26], [-6.63, 1.91, 29.91], [-6.59, 3.8, 6.74], [-8.24, 4.76, 8.41], [-6.59, 3.8, 10.07], [-8.25, 4.76, 13.38], [-6.6, 3.81, 15.05], [-8.25, 4.76, 16.72], [-6.6, 3.81, 19.93], [-8.25, 4.76, 21.59], [-6.6, 3.81, 23.26], [-8.24, 4.77, 26.56], [-6.61, 3.82, 28.25], [-8.27, 4.77, 29.9], [-1.64, 0.95, 6.74], [-3.3, 1.9, 8.41], [-1.65, 0.95, 10.07], [-3.3, 1.9, 13.38], [-1.65, 0.95, 15.05], [-3.3, 1.9, 16.72], [-1.65, 0.95, 19.93], [-3.3, 1.9, 21.59], [-1.65, 0.95, 23.26], [-3.32, 1.91, 26.57], [-1.65, 0.95, 28.21], [-3.27, 1.91, 29.88], [-3.29, 3.8, 6.74], [-4.95, 4.76, 8.41], [-3.3, 3.8, 10.07], [-4.95, 4.76, 13.38], [-3.3, 3.81, 15.05], [-4.95, 4.76, 16.72], [-3.3, 3.81, 19.93], [-4.95, 4.76, 21.59], [-3.3, 3.81, 23.26], [-4.96, 4.78, 26.59], [-3.3, 3.82, 28.24], [-4.95, 4.77, 29.91], [-14.84, 0.95, 6.74], [-16.49, 1.9, 8.41], [-14.84, 0.95, 10.07], [-0.0, 1.9, 13.38], [-14.85, 0.95, 15.05], [-0.0, 1.9, 16.72], [-14.85, 0.95, 19.93], [-0.0, 1.9, 21.59], [-14.85, 0.95, 23.26], [-16.49, 1.91, 26.56], [-14.86, 0.96, 28.25], [-0.02, 1.92, 29.88], [-16.49, 3.8, 6.74], [-1.65, 4.76, 8.41], [-16.49, 3.8, 10.07], [-1.65, 4.76, 13.38], [-0.0, 3.81, 15.05], [-1.65, 4.76, 16.72], [-0.0, 3.81, 19.93], [-1.65, 4.76, 21.59], [-0.0, 3.81, 23.26], [-1.66, 4.76, 26.55], [-0.0, 3.82, 28.22], [-1.64, 4.77, 29.88], [-2.56, 4.35, 50.56], [-16.31, 2.94, 50.56], [-4.32, 4.41, 50.86], [-1.57, 2.89, 50.86], [-16.22, 5.53, 49.29], [-2.47, 1.76, 49.29], [-1.92, 5.43, 49.17], [-4.67, 1.87, 49.17], [-2.5, 4.55, 47.54], [-16.25, 2.74, 47.54], [-4.41, 4.44, 47.59], [-1.66, 2.85, 47.59], [-16.25, 5.5, 45.93], [-2.5, 1.79, 45.93], [-1.96, 5.41, 45.93], [-4.71, 1.88, 45.93], [-2.51, 4.56, 44.29], [-16.25, 2.73, 44.29], [-4.42, 4.42, 44.29], [-1.66, 2.88, 44.29], [-16.25, 5.5, 42.65], [-2.5, 1.79, 42.65], [-1.96, 5.41, 42.65], [-4.71, 1.88, 42.65], [-2.51, 4.56, 41.01], [-16.25, 2.73, 41.01], [-4.42, 4.42, 41.01], [-1.66, 2.88, 41.01], [-16.25, 5.5, 39.37], [-2.5, 1.79, 39.37], [-1.96, 5.41, 39.37], [-4.71, 1.88, 39.37], [-2.51, 4.56, 37.73], [-16.25, 2.73, 37.73], [-4.42, 4.42, 37.73], [-1.66, 2.88, 37.73], [-16.25, 5.5, 36.09], [-2.5, 1.8, 36.08], [-1.95, 5.42, 36.12], [-4.7, 1.87, 36.12], [-2.47, 4.58, 34.45], [-16.21, 2.72, 34.45], [-4.37, 4.4, 34.42], [-1.63, 2.88, 34.42], [-16.29, 5.59, 32.91], [-2.58, 1.72, 32.9], [-1.86, 5.48, 32.95], [-4.64, 1.81, 32.95], [-8.06, 4.35, 50.56], [-5.31, 2.94, 50.56], [-9.82, 4.41, 50.86], [-7.07, 2.89, 50.86], [-5.22, 5.53, 49.29], [-7.97, 1.76, 49.29], [-7.42, 5.43, 49.17], [-10.17, 1.87, 49.17], [-8.0, 4.55, 47.54], [-5.25, 2.74, 47.54], [-9.91, 4.44, 47.59], [-7.16, 2.85, 47.59], [-5.25, 5.5, 45.93], [-8.0, 1.79, 45.93], [-7.46, 5.41, 45.93], [-10.21, 1.88, 45.93], [-8.01, 4.56, 44.29], [-5.26, 2.73, 44.29], [-9.91, 4.42, 44.29], [-7.16, 2.88, 44.29], [-5.25, 5.5, 42.65], [-8.0, 1.79, 42.65], [-7.46, 5.41, 42.65], [-10.21, 1.88, 42.65], [-8.01, 4.56, 41.01], [-5.26, 2.73, 41.01], [-9.91, 4.42, 41.01], [-7.16, 2.88, 41.01], [-5.25, 5.5, 39.37], [-8.0, 1.79, 39.37], [-7.46, 5.41, 39.37], [-10.21, 1.88, 39.37], [-8.01, 4.56, 37.73], [-5.26, 2.73, 37.73], [-9.91, 4.42, 37.73], [-7.16, 2.88, 37.73], [-5.24, 5.5, 36.08], [-8.0, 1.79, 36.09], [-7.45, 5.42, 36.12], [-10.2, 1.87, 36.13], [-7.97, 4.57, 34.45], [-5.22, 2.71, 34.46], [-9.88, 4.41, 34.43], [-7.13, 2.88, 34.43], [-5.29, 5.55, 32.86], [-8.04, 1.69, 32.9], [-7.36, 5.45, 32.94], [-10.11, 1.81, 32.96], [-13.56, 4.35, 50.56], [-10.81, 2.94, 50.56], [-15.32, 4.41, 50.86], [-12.57, 2.89, 50.86], [-10.72, 5.53, 49.29], [-13.47, 1.76, 49.29], [-12.92, 5.43, 49.17], [-15.67, 1.87, 49.17], [-13.5, 4.55, 47.54], [-10.75, 2.74, 47.54], [-15.41, 4.44, 47.59], [-12.66, 2.85, 47.59], [-10.75, 5.5, 45.93], [-13.5, 1.79, 45.93], [-12.96, 5.41, 45.93], [-15.7, 1.88, 45.93], [-13.51, 4.56, 44.29], [-10.76, 2.73, 44.29], [-15.41, 4.42, 44.29], [-12.66, 2.88, 44.29], [-10.75, 5.5, 42.65], [-13.5, 1.79, 42.65], [-12.96, 5.41, 42.65], [-15.7, 1.88, 42.65], [-13.51, 4.56, 41.01], [-10.76, 2.73, 41.01], [-15.41, 4.42, 41.01], [-12.66, 2.88, 41.01], [-10.75, 5.5, 39.37], [-13.5, 1.79, 39.37], [-12.96, 5.41, 39.37], [-15.7, 1.88, 39.37], [-13.51, 4.56, 37.73], [-10.76, 2.73, 37.73], [-15.41, 4.42, 37.73], [-12.66, 2.88, 37.73], [-10.75, 5.5, 36.09], [-13.5, 1.79, 36.08], [-12.95, 5.42, 36.12], [-15.7, 1.88, 36.12], [-13.47, 4.58, 34.45], [-10.72, 2.71, 34.46], [-15.38, 4.41, 34.43], [-12.62, 2.88, 34.43], [-10.82, 5.56, 32.9], [-13.53, 1.73, 32.87], [-12.88, 5.47, 32.94], [-15.59, 1.84, 32.95]], "relaxed_positions_A": [[-11.54, 0.95, 6.74], [-13.19, 1.9, 8.41], [-11.54, 0.95, 10.07], [-13.2, 1.9, 13.38], [-11.55, 0.95, 15.05], [-13.2, 1.9, 16.72], [-11.55, 0.95, 19.93], [-13.2, 1.9, 21.59], [-11.55, 0.95, 23.26], [-13.21, 1.92, 26.56], [-11.54, 0.96, 28.2], [-13.19, 1.92, 29.87], [-13.19, 3.8, 6.74], [-14.84, 4.76, 8.41], [-13.19, 3.8, 10.07], [-14.85, 4.76, 13.38], [-13.2, 3.81, 15.05], [-14.85, 4.76, 16.72], [-13.2, 3.81, 19.93], [-14.85, 4.76, 21.59], [-13.2, 3.81, 23.26], [-14.85, 4.78, 26.55], [-13.2, 3.83, 28.22], [-14.87, 4.77, 29.89], [-8.24, 0.95, 6.74], [-9.89, 1.9, 8.41], [-8.24, 0.95, 10.07], [-9.9, 1.9, 13.38], [-8.25, 0.95, 15.05], [-9.9, 1.9, 16.72], [-8.25, 0.95, 19.93], [-9.9, 1.9, 21.59], [-8.25, 0.95, 23.26], [-9.9, 1.91, 26.51], [-8.26, 0.96, 28.19], [-9.9, 1.93, 29.84], [-9.89, 3.8, 6.74], [-11.54, 4.76, 8.41], [-9.89, 3.8, 10.07], [-11.55, 4.76, 13.38], [-9.9, 3.81, 15.05], [-11.55, 4.76, 16.72], [-9.9, 3.81, 19.93], [-11.55, 4.76, 21.59], [-9.9, 3.81, 23.26], [-11.56, 4.77, 26.53], [-9.89, 3.82, 28.17], [-11.52, 4.77, 29.86], [-4.94, 0.95, 6.74], [-6.59, 1.9, 8.41], [-4.95, 0.95, 10.07], [-6.6, 1.9, 13.38], [-4.95, 0.95, 15.05], [-6.6, 1.9, 16.72], [-4.95, 0.95, 19.93], [-6.6, 1.9, 21.59], [-4.95, 0.95, 23.26], [-6.6, 1.92, 26.55], [-4.96, 0.97, 28.23], [-6.62, 1.92, 29.89], [-6.59, 3.8, 6.74], [-8.24, 4.76, 8.41], [-6.59, 3.8, 10.07], [-8.25, 4.76, 13.38], [-6.6, 3.81, 15.05], [-8.25, 4.76, 16.72], [-6.6, 3.81, 19.93], [-8.25, 4.76, 21.59], [-6.6, 3.81, 23.26], [-8.24, 4.77, 26.52], [-6.62, 3.82, 28.22], [-8.28, 4.77, 29.87], [-1.64, 0.95, 6.74], [-3.3, 1.9, 8.41], [-1.65, 0.95, 10.07], [-3.3, 1.9, 13.38], [-1.65, 0.95, 15.05], [-3.3, 1.9, 16.72], [-1.65, 0.95, 19.93], [-3.3, 1.9, 21.59], [-1.65, 0.95, 23.26], [-3.32, 1.91, 26.54], [-1.65, 0.95, 28.18], [-3.27, 1.92, 29.86], [-3.29, 3.8, 6.74], [-4.95, 4.76, 8.41], [-3.3, 3.8, 10.07], [-4.95, 4.76, 13.38], [-3.3, 3.81, 15.05], [-4.95, 4.76, 16.72], [-3.3, 3.81, 19.93], [-4.95, 4.76, 21.59], [-3.3, 3.81, 23.26], [-4.96, 4.78, 26.56], [-3.29, 3.82, 28.2], [-4.95, 4.77, 29.89], [-14.84, 0.95, 6.74], [-16.49, 1.9, 8.41], [-14.84, 0.95, 10.07], [0.0, 1.9, 13.38], [-14.85, 0.95, 15.05], [0.0, 1.9, 16.72], [-14.85, 0.95, 19.93], [0.0, 1.9, 21.59], [-14.85, 0.95, 23.26], [-16.49, 1.91, 26.52], [-14.87, 0.96, 28.22], [-0.03, 1.92, 29.87], [-16.49, 3.8, 6.74], [-1.65, 4.76, 8.41], [-16.49, 3.8, 10.07], [-1.65, 4.76, 13.38], [0.0, 3.81, 15.05], [-1.65, 4.76, 16.72], [0.0, 3.81, 19.93], [-1.65, 4.76, 21.59], [0.0, 3.81, 23.26], [-1.66, 4.76, 26.51], [-0.01, 3.82, 28.19], [-1.65, 4.77, 29.86], [-2.55, 4.35, 50.56], [-16.3, 2.94, 50.57], [-4.31, 4.4, 50.86], [-1.56, 2.88, 50.86], [-16.21, 5.53, 49.3], [-2.46, 1.76, 49.3], [-1.91, 5.42, 49.18], [-4.66, 1.86, 49.18], [-2.49, 4.55, 47.55], [-16.24, 2.74, 47.55], [-4.4, 4.44, 47.6], [-1.65, 2.85, 47.6], [-16.24, 5.5, 45.94], [-2.49, 1.79, 45.94], [-1.95, 5.41, 45.94], [-4.69, 1.88, 45.94], [-2.5, 4.56, 44.3], [-16.24, 2.73, 44.3], [-4.4, 4.41, 44.3], [-1.65, 2.87, 44.3], [-16.24, 5.5, 42.66], [-2.49, 1.79, 42.66], [-1.95, 5.41, 42.66], [-4.69, 1.88, 42.66], [-2.5, 4.56, 41.02], [-16.24, 2.73, 41.02], [-4.4, 4.41, 41.02], [-1.65, 2.87, 41.02], [-16.24, 5.5, 39.38], [-2.49, 1.79, 39.38], [-1.95, 5.41, 39.38], [-4.69, 1.88, 39.38], [-2.5, 4.56, 37.74], [-16.24, 2.73, 37.74], [-4.4, 4.41, 37.74], [-1.65, 2.87, 37.74], [-16.24, 5.49, 36.1], [-2.49, 1.8, 36.1], [-1.95, 5.42, 36.12], [-4.7, 1.87, 36.12], [-2.47, 4.57, 34.46], [-16.21, 2.72, 34.46], [-4.37, 4.4, 34.42], [-1.62, 2.89, 34.42], [-16.29, 5.58, 32.92], [-2.58, 1.72, 32.92], [-1.87, 5.48, 32.93], [-4.65, 1.82, 32.92], [-8.05, 4.35, 50.56], [-5.3, 2.94, 50.57], [-9.81, 4.4, 50.86], [-7.06, 2.88, 50.86], [-5.21, 5.53, 49.3], [-7.96, 1.76, 49.3], [-7.41, 5.42, 49.18], [-10.16, 1.86, 49.18], [-7.99, 4.55, 47.55], [-5.24, 2.74, 47.55], [-9.9, 4.44, 47.6], [-7.15, 2.85, 47.6], [-5.24, 5.5, 45.94], [-7.99, 1.79, 45.94], [-7.44, 5.41, 45.94], [-10.19, 1.88, 45.94], [-8.0, 4.56, 44.3], [-5.24, 2.73, 44.3], [-9.9, 4.41, 44.3], [-7.15, 2.87, 44.3], [-5.24, 5.5, 42.66], [-7.99, 1.79, 42.66], [-7.44, 5.41, 42.66], [-10.19, 1.88, 42.66], [-8.0, 4.56, 41.02], [-5.24, 2.73, 41.02], [-9.9, 4.41, 41.02], [-7.15, 2.87, 41.02], [-5.24, 5.5, 39.38], [-7.99, 1.79, 39.38], [-7.44, 5.41, 39.38], [-10.19, 1.88, 39.38], [-8.0, 4.56, 37.74], [-5.24, 2.73, 37.74], [-9.9, 4.41, 37.74], [-7.15, 2.87, 37.74], [-5.24, 5.49, 36.09], [-7.99, 1.79, 36.1], [-7.45, 5.41, 36.12], [-10.19, 1.87, 36.13], [-7.97, 4.57, 34.45], [-5.22, 2.71, 34.46], [-9.87, 4.4, 34.43], [-7.12, 2.88, 34.43], [-5.3, 5.55, 32.89], [-8.05, 1.7, 32.92], [-7.37, 5.45, 32.91], [-10.12, 1.81, 32.94], [-13.55, 4.35, 50.56], [-10.8, 2.94, 50.57], [-15.31, 4.4, 50.86], [-12.56, 2.88, 50.86], [-10.71, 5.53, 49.3], [-13.46, 1.76, 49.3], [-12.91, 5.42, 49.18], [-15.66, 1.86, 49.18], [-13.49, 4.55, 47.55], [-10.74, 2.74, 47.55], [-15.4, 4.44, 47.6], [-12.65, 2.85, 47.6], [-10.74, 5.5, 45.94], [-13.49, 1.79, 45.94], [-12.94, 5.41, 45.94], [-15.69, 1.88, 45.94], [-13.49, 4.56, 44.3], [-10.74, 2.73, 44.3], [-15.4, 4.41, 44.3], [-12.65, 2.87, 44.3], [-10.74, 5.5, 42.66], [-13.49, 1.79, 42.66], [-12.94, 5.41, 42.66], [-15.69, 1.88, 42.66], [-13.49, 4.56, 41.02], [-10.74, 2.73, 41.02], [-15.4, 4.41, 41.02], [-12.65, 2.87, 41.02], [-10.74, 5.5, 39.38], [-13.49, 1.79, 39.38], [-12.94, 5.41, 39.38], [-15.69, 1.88, 39.38], [-13.49, 4.56, 37.74], [-10.74, 2.73, 37.74], [-15.4, 4.41, 37.74], [-12.65, 2.87, 37.74], [-10.74, 5.49, 36.1], [-13.49, 1.8, 36.1], [-12.95, 5.42, 36.12], [-15.7, 1.87, 36.12], [-13.47, 4.57, 34.46], [-10.72, 2.71, 34.47], [-15.37, 4.41, 34.43], [-12.62, 2.88, 34.43], [-10.82, 5.56, 32.92], [-13.54, 1.73, 32.9], [-12.89, 5.46, 32.92], [-15.61, 1.84, 32.92]], "largest_force_eV_per_A": 0.068}, "run_times": ["structure search with the learned potential PET-MAD and D3 (264 atoms): 484 s on 16 vCPUs (AMD EPYC).", "r²SCAN+rVV10 potentials and edges of a bulk crystal in our DFT code, 2 runs (6 to 8 atoms): 5 to 6 s each on 16 vCPUs (AMD EPYC).", "HSE06 band edges of a bulk crystal in our DFT code, 2 runs (6 to 8 atoms): 9 to 15 s each on 16 vCPUs (AMD EPYC).", "r²SCAN+rVV10 relaxation of a slab in our DFT code, 5 runs (120 to 264 atoms): 113 to 1,570 s each on 16 vCPUs (AMD EPYC, Intel Xeon).", "r²SCAN+rVV10 single point of a slab in our DFT code, 5 runs (120 to 264 atoms): 63 to 770 s each on 16 vCPUs (AMD EPYC)."]}